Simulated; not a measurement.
{"formula": "La3RuTe", "space_group": "Pnma", "property": "plasma frequency and Fermi velocity", "method": {"name": "r²SCAN+rVV10", "program": "The DFT code and BoltzTraP2 26.3.1", "known_error": "In our tests on 28 metals, its plasma frequencies missed the measured ones by 13% in the median and were mostly too high, most of all in the magnets Fe and FeSn, at 1.7 and 2.6 times the measured."}, "notes": ["BoltzTraP2 interpolated the bands from 444 irreducible k-points. The sums over the Fermi surface are at 300 K, without spin–orbit coupling. The plasma frequency is Drude's, unscreened. All electrons are taken to have one mean free path λ, which isn't calculated. Correlations that make electrons heavier are left out."], "values": {"plasma_frequency_eV": 1.91, "rms_fermi_velocity_1e5_m_per_s": 2.3, "resistivity_times_mean_free_path_1e-16_ohm_m2": 32.6, "lowest_plasma_frequency_eV": 1.49, "highest_plasma_frequency_eV": 2.48, "resistivity_times_mean_free_path_along_best_axis_1e-16_ohm_m2": 19.5, "resistivity_times_mean_free_path_along_worst_axis_1e-16_ohm_m2": 56.3}, "structure": {"cell": {"a": 8.499, "b": 4.636, "c": 15.296}, "sites": [["La", "4c", 0.032, 0.25, 0.1002], ["La", "4c", 0.146, 0.25, 0.5058], ["La", "4c", 0.3015, 0.25, 0.7868], ["Ru", "4c", 0.1802, 0.25, 0.9308], ["Te", "4c", 0.416, 0.25, 0.1792]], "relaxed_in": "r²SCAN+rVV10", "starting_structure": "a guess, made by putting other elements into another crystal's structure, and relaxing or resizing it with learned potentials"}, "ground_state": {"method": "r²SCAN+rVV10", "program": "dft", "energy_above_hull_meV_per_atom": 10, "magnetic_order": "none"}, "notes_on_the_results": {"notes": ["The plasma frequency is 2.48 eV along b, 1.62 along a and 1.49 along c, with a root mean square of 1.91. On their own k-mesh, these sums have 0.80 states per eV and atom at the Fermi level.", "The resistivity times λ is 19.5 × 10⁻¹⁶ Ω m² along b, 43.2 along a and 56.3 along c, with a harmonic mean of 32.6."]}, "run_times": {"this_property": ["r²SCAN+rVV10 single point with band energies, 7 runs (20 atoms, 80 k-points): from 25 s (bands at 78 k-points) to 2.6 min (bands at 320 k-points) on 16 vCPUs, summing to 8.1 min.", "BoltzTraP2, band interpolation and Boltzmann transport, 4 runs (20 atoms, 13 bands): from 4 s (36 irreducible k-points) to 6 s (444 irreducible k-points) on 4 vCPUs (AMD EPYC), summing to 19 s.", "Together these used 2.2 vCPU-hours."]}}